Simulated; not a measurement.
{"property": "local vibrational modes of a defect", "host": "zinc-blende GaAs", "formula": "GaAs", "defect": "As on a site of Ga paired with B on a site of Ga", "symbol": "As_Ga–B_Ga", "charge": "+2", "space_group_of_the_host": "F-43m", "series": ["Local modes of B on a site of Ga paired with another defect, in zinc-blende GaAs", "Local modes of As_Ga–B_Ga in zinc-blende GaAs, by charge", "Local modes of As_Ga–B_Ga(+2) across hosts"], "method": "Every value is calculated by DFT, and not measured, in the plane-wave PAW program VASP 6.6.1, and is in the meta-GGA r²SCAN unless it's under another method's name. The cell has 64 sites, on the lattice of r²SCAN in our DFT code, with a shifted 2×2×2 k-mesh, a cutoff of 500 eV and the PAW files As_GW, B_GW and Ga_d_GW. Its charge has a uniform background, and its forces no correction for that. Each run began with a rough one in PBEsol, from neutral atoms, whose mismatch in charge can set off a BRMIX warning there. The form and spin that it starts from were the lowest at this charge in HSE06, in a search of many sites, shapes and spins in our DFT code, on an earlier build, in which this charge is stable for some Fermi levels. That leaves out states whose carrier spreads into the host's bands. Such a search misses a lower form in about 4% of cases. r²SCAN relaxed that start, and moved the light atom (B#1) by ±0.02 Å along three axes. The other force constants began as the perfect supercell's in r²SCAN, with guessed springs for new bonds. Those that a local mode needs were then calculated, by further moves along it, until at least 95% of it lay along calculated moves. That analysis is by our own code. To compare methods, r²SCAN, the screened hybrid HSE06 and the GGAs PBEsol and RPBE were each set to relax the defect in a cell of 64 sites with one k-point, and to move it there along the highest of those modes, up to three (only the highest of a degenerate set), allowing for a small change in their shape. All keep that one lattice. Each method's own would change its values. There is no dispersion term, spin–orbit coupling, temperature or zero-point expansion of the lattice.", "lab_check": "For modes of heavier atoms, r²SCAN passed a check against 45 measured lines in semiconductors, with none in an oxide. It found no mode for one. Its harmonic values of the rest were 2.0% off on average and 9% at worst, and its changes between defects in one host were 8% off, with the right sign in 269 of the 270 that were over 3%. HSE06 was about 2% off, and PBEsol and RPBE 3 to 4% too low. Over both H and heavier atoms, 45 isotope shifts were 4.6% off. Most of the measured lines were read in abstracts, reviews and tables, and no mode in a gap of the host's bands was among them.", "known_error": "No larger cell was tried in this host. In silicon, a cell of this size with this k-mesh mostly gave wavenumbers up to 3% lower than one of 216 sites, and another structure for H beside Pt or Ag. Harder PAW files at 950 eV changed 115 defects' modes by 0.5% on average and 7% at most. Moving every atom changed three defects' by at most 0.2%. A mode near a band's edge can count as local in one cell and not in another, and one can be missed if it's weakly localised, above all in a gap, or if it lies mostly on a displaced neighbour. Under 1,000 cm⁻¹ HSE06's values, which come from its forces, are now and then rough. ", "definitions": "A local mode here lies outside the perfect crystal's phonon bands (over 1% above their top, or in a gap and 2.5% clear of them), and has at least 30% of its kinetic energy on the light atoms and their neighbours. The defect's other atoms may have modes of their own, which are given apart, and only where they were calculated and lie over 2% above the bands. The point group is that of the atoms within about 3 Å of the defect, to 0.05 Å. Modes that it makes degenerate are given as one, at their mean, since the cell's shape and its k-points can split them, and can lower the point group too. Wavenumbers are harmonic unless they're called anharmonic, and are for each element's commonest isotope. Whether a mode shows in infrared absorption or Raman scattering isn't calculated. A light atom's force constants and own wavenumbers are with every other atom held, along its three principal axes, and aren't lines of a spectrum. Its quartiles are those of the wavenumbers among which its kinetic energy along that axis is shared once all atoms move. Inside the host's bands these are rough, since they rest mostly on the perfect crystal's force constants, and are no sharp lines. A small v is a vacancy.", "structure_in_r²SCAN": {"shape": "One As lies on a 4-fold site of Ga, with 4 As at 2.48 to 2.56 Å. One B lies on a 4-fold site of Ga, with 4 As at 2.16 to 2.21 Å. Those two atoms are 3.94 Å apart.", "point_group": "Cs", "atoms_Å": {"B#1": "0.000 0.000 0.000", "As#2": "-1.253 -1.266 1.217", "As#3": "1.266 1.253 1.217", "As#4": "1.241 -1.240 -1.308", "As#5": "-1.233 1.233 -1.351", "As#6": "-2.784 2.783 -0.035"}, "largest_force_left_eV/Å": 0.009}, "electrons_in_r²SCAN": {"net_spin_μB": 0, "least_gap_within_one_spin_at_the_k_point_eV": 0.71, "energies_of_other_net_spins_above_it_unrelaxed_with_64_sites_and_one_k_point_eV": {"2 μB": 0.82}}, "top_of_the_host's_phonon_bands_in_r²SCAN": "285 cm⁻¹, from the force constants of a perfect cell of 216 sites. Those lack the long-range field of the longest longitudinal optical waves, which may lie higher, or in a gap. Without that field a gap among the optical bands can also close, and a mode in it then isn't listed.", "local_modes": [{"r²SCAN_wavenumber_cm⁻¹": 517, "degeneracy": 1, "lies": "81% above the host's phonon bands", "shares_of_its_kinetic_energy": {"B#1": 0.94, "As#2": 0.03, "As#3": 0.03}, "moves_for_a_longest_of_1": {"B#1": "-0.71 -0.71 0.00", "As#2": "0.04 0.04 -0.02", "As#3": "0.04 0.04 0.02"}, "changes_of_bonds_with_those_moves": {"B#1–As#3": 0.89, "B#1–As#2": -0.89}, "direction_of_B#1's_move": "0° from a ⟨110⟩ direction", "isotopes_in_r²SCAN": [{"change": "¹⁰B in place of ¹¹B at B#1", "wavenumber_cm⁻¹": 541, "shift_cm⁻¹": 23.5}], "by_method_with_64_sites_and_one_k_point_cm⁻¹": {"r²SCAN": 529, "HSE06": 552, "PBEsol": 536, "RPBE": 542}, "methods'_range_as_%_of_their_mean": 4.2}, {"r²SCAN_wavenumber_cm⁻¹": 500, "degeneracy": 1, "lies": "75% above the host's phonon bands", "shares_of_its_kinetic_energy": {"B#1": 0.93}, "moves_for_a_longest_of_1": {"B#1": "-0.12 0.12 0.99", "As#2": "0.02 0.01 -0.04"}, "changes_of_bonds_with_those_moves": {"B#1–As#3": -0.6, "B#1–As#2": -0.6, "B#1–As#4": 0.77, "B#1–As#5": 0.51}, "direction_of_B#1's_move": "10° from a ⟨100⟩ direction", "isotopes_in_r²SCAN": [{"change": "¹⁰B in place of ¹¹B at B#1", "wavenumber_cm⁻¹": 522, "shift_cm⁻¹": 22.7}], "by_method_with_64_sites_and_one_k_point_cm⁻¹": {"r²SCAN": 511, "HSE06": 525, "PBEsol": 516, "RPBE": 525}, "methods'_range_as_%_of_their_mean": 2.7}, {"r²SCAN_wavenumber_cm⁻¹": 446, "degeneracy": 1, "lies": "56% above the host's phonon bands", "shares_of_its_kinetic_energy": {"B#1": 0.93, "As#4": 0.02}, "moves_for_a_longest_of_1": {"B#1": "0.70 -0.70 0.16", "As#4": "-0.04 0.04 0.01"}, "changes_of_bonds_with_those_moves": {"B#1–As#3": -0.11, "B#1–As#2": -0.11, "B#1–As#4": -0.75, "B#1–As#5": 0.93}, "direction_of_B#1's_move": "9° from a ⟨110⟩ direction", "isotopes_in_r²SCAN": [{"change": "¹⁰B in place of ¹¹B at B#1", "wavenumber_cm⁻¹": 466, "shift_cm⁻¹": 20.3}], "by_method_with_64_sites_and_one_k_point_cm⁻¹": {"r²SCAN": 439, "HSE06": 451, "PBEsol": 439, "RPBE": 453}, "methods'_range_as_%_of_their_mean": 3.2}], "light_atoms_in_r²SCAN": [{"atom": "B#1", "neighbours_Å": {"As#3": 2.157, "As#2": 2.157, "As#4": 2.189, "As#5": 2.206}, "principal_axes": [{"axis": "0.71 0.71 0.00", "force_constant_eV/Å²": 10.2, "own_wavenumber_cm⁻¹": 502, "quartiles_cm⁻¹": [520, 520, 520]}, {"axis": "-0.13 0.12 0.98", "force_constant_eV/Å²": 9.5, "own_wavenumber_cm⁻¹": 484, "quartiles_cm⁻¹": [500, 500, 500]}, {"axis": "-0.70 0.69 -0.18", "force_constant_eV/Å²": 7.59, "own_wavenumber_cm⁻¹": 433, "quartiles_cm⁻¹": [450, 450, 450]}]}], "bonds_by_method_with_64_sites_and_one_k_point_Å": {"mean from B#1 to As#3, As#2, As#4 and As#5": {"r²SCAN": 2.176, "HSE06": 2.167, "PBEsol": 2.165, "RPBE": 2.16}}, "host_crystal": {"primitive_cell_Å": ["2.8340 -2.8341 0.0000", "-2.8340 0.0000 -2.8340", "2.8340 2.8341 0.0000"], "supercell_matrices": {"64 sites": [[2, 4, 2], [2, 0, 2], [2, 0, -2]]}}, "run_times": ["r²SCAN relaxation, force constants and local modes, in VASP, in the small cell, on a 2×2×2 k-mesh (64 atoms): 2,614 s on 32 vCPUs (AMD EPYC).", "r²SCAN relaxation and displacements, in VASP, in the small cell (64 atoms): 1,128 s on 16 vCPUs (Intel Xeon).", "HSE06 relaxation and displacements, in VASP, in the small cell (64 atoms): 1,622 s on 32 vCPUs (Intel Xeon).", "PBEsol relaxation and displacements, in VASP, in the small cell (64 atoms): 464 s on 16 vCPUs (AMD EPYC).", "RPBE relaxation and displacements, in VASP, in the small cell (64 atoms): 533 s on 16 vCPUs (AMD EPYC).", "r²SCAN single point at another spin, in VASP, in the small cell (64 atoms): 175 s on 32 vCPUs (AMD EPYC)."]}